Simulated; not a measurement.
{"formula": "Sc3AsSe2", "space_group": "C2/m", "property": "Bader charges", "method": {"name": "r²SCAN, with Bader's analysis of the density", "program": "our DFT code", "known_error": "In our tests on over 100 crystals, our DFT code's and VASP's mean charges of an element differed by 0.01 e in the median, and by about 0.3 e at most, in perchlorates, where our DFT code's match a calculation with all the electrons."}, "notes": ["A Bader charge is not an oxidation state: in a salt it's usually smaller, and in an alloy it also counts how the atoms share the space.", "Our own script averages the atoms' charges, and gives any maximum of the density on a bond between two like atoms of a non-metal or metalloid to those atoms.", "Electrons between the atoms, as in an electride, count as an atom's unless the density has a maximum there."], "values": {"mean_charges_e": {"Sc": 1.62, "As": -1.9, "Se": -1.48}, "mean_basin_volumes_Å3": {"Sc": 11.4, "As": 29.7, "Se": 29.6}}, "structure": {"cell": {"a": 6.689, "b": 11.597, "c": 6.718, "beta": 109.33}, "sites": [["Sc", "4i", 0.2646, 0, 0.762], ["Sc", "8j", 0.249, 0.3286, 0.762], ["As", "4g", 0, 0.333, 0], ["Se", "2a", 0, 0, 0], ["Se", "2d", 0, 0.5, 0.5], ["Se", "4h", 0, 0.1643, 0.5]], "relaxed_in": "r²SCAN", "starting_structure": "a guess, made by putting other elements into another crystal's structure, and relaxing or resizing it with learned potentials"}, "ground_state": {"method": "r²SCAN", "program": "our DFT code", "energy_above_hull_meV_per_atom": 4, "magnetic_order": "none"}, "run_times": {"this_property": ["Our DFT code, r²SCAN single point with Bader charges (12 atoms, 420 k-points): 19 s on 16 vCPUs (AMD EPYC)."]}}